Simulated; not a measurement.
{"series": "Wet etching of Si(OH)F₂–OSiH₃ by OH⁻", "what_changes": "the number of explicit waters", "about": "These values are gathered from the members' own records, and the series may have further members that aren't given here. A pair of members is compared in the methods that have both. The methods disagree on it if two put it in opposite orders, each by more than any stated margin, and it's otherwise too close to tell if one is within that margin. Signs are counted likewise. A percentage is null where the mean size is within the margin. Agreement between methods doesn't show that they're right.", "quantities": [{"quantity": "the free-energy barrier at 25 °C, in kJ/mol, as the largest rise from the separate reactants, their complex or an intermediate", "methods_and_checks": ["Each cluster is a free molecule, whose name gives the bond that breaks after a dash, or as atoms 1 and 2 of its SMILES, and one step's rate isn't a film's etch rate. The functionals' values are def2-TZVPD single points by PySCF 2.15.1, in SMD water unless another continuum is named, on B3LYP-D4's structures, which a learned potential proposed, and with B3LYP-D4's vibrations. Any CCSD(T) is Psi4 1.11's DLPNO, with MP2's correction to the basis limit and ωB97M-V's solvation. The separate reactants are the cluster alone, and the etchant with its waters, each at 1 mol/L but for water, which is pure. Every method's barrier is along the path whose top is the lowest found by ωB97M-V, though it may start from a minimum beside that path, and every method's highest free energy is on that same path, which needn't be the lowest by the other methods. These calculations missed their check against measurements. ωB97M-V's barriers are 13 kJ/mol (17%) off on average for molecules in water, and order 49 of 53 clearly different pairs rightly, but its differences are about as far off as the measured ones are large. Against films' etch rates it's 27 kJ/mol (30%) off for Si, Ge and their compounds, and 44 (54%) too low for metals' oxides. It orders only 24 of 35 clear pairs of films rightly, and wrongly makes nitride faster than silica in dilute HF, and Ge slower than Si in H₂O₂.", {"for": ["no further water molecules", "1 further water molecule"], "about": "The continuum alone hydrates a small ion too weakly, so with few waters the separate reactants lie too high, by tens of kJ/mol where there are none, and the levels above them are too low. The barrier can still be much higher, with so little water to carry a proton or hydrate the group that leaves."}, "Water's own path also runs in such a bath, so a barrier above water's doesn't mean that this etchant slows the step."], "members": [{"member": "no further water molecules", "note": "Associative.", "ωB97M-V": 70.3, "PBE0-D3(BJ)": 74.5, "r²SCAN-D4": 69.9, "LC-ωPBE-D3(BJ)": 74.6, "CCSD(T)": 76.0, "ωB97M-V in C-PCM": 66.9}, {"member": "1 further water molecule", "note": "Associative.", "ωB97M-V": 64.6, "PBE0-D3(BJ)": 59.0, "r²SCAN-D4": 54.2, "LC-ωPBE-D3(BJ)": 68.5, "CCSD(T)": 68.5, "ωB97M-V in C-PCM": 58.4}, {"member": "2 further water molecules", "note": "Associative.", "ωB97M-V": 54.3, "PBE0-D3(BJ)": 53.5, "r²SCAN-D4": 47.5, "LC-ωPBE-D3(BJ)": 55.8, "CCSD(T)": 59.0, "ωB97M-V in C-PCM": 54.1}, {"member": "3 further water molecules", "note": "Associative.", "ωB97M-V": 62.2, "PBE0-D3(BJ)": 55.2, "r²SCAN-D4": 50.8, "LC-ωPBE-D3(BJ)": 63.4, "CCSD(T)": 64.2, "ωB97M-V in C-PCM": 56.4}, {"member": "4 further water molecules", "note": "Associative.", "ωB97M-V": 64.5, "PBE0-D3(BJ)": 56.5, "r²SCAN-D4": 53.1, "LC-ωPBE-D3(BJ)": 67.3, "CCSD(T)": 65.4, "ωB97M-V in C-PCM": 57.3}, {"member": "6 further water molecules", "note": "Associative.", "ωB97M-V": 65.3, "PBE0-D3(BJ)": 54.5, "r²SCAN-D4": 52.4, "LC-ωPBE-D3(BJ)": 64.8, "ωB97M-V in C-PCM": 60.5}], "agreement": {"margin": 4.0, "all methods": {"on_each_member's_sign": {"agree": 6, "disagree": 0}, "on_each_pair's_order": {"agree": 6, "disagree": 0, "too_close_to_tell": 9}}, "PBE0-D3(BJ) against ωB97M-V": {"on_each_member's_sign": {"agree": 6, "disagree": 0}, "on_each_pair's_order": {"agree": 6, "disagree": 0, "too_close_to_tell": 9}, "mean_difference": -4.67, "mean_absolute_difference_as_percent_of_the_mean_size": 9.5, "mean_absolute_difference_in_changes_between_members_as_percent_of_their_mean_size": 109.6}, "r²SCAN-D4 against ωB97M-V": {"on_each_member's_sign": {"agree": 6, "disagree": 0}, "on_each_pair's_order": {"agree": 8, "disagree": 0, "too_close_to_tell": 7}, "mean_difference": -8.88, "mean_absolute_difference_as_percent_of_the_mean_size": 14.0, "mean_absolute_difference_in_changes_between_members_as_percent_of_their_mean_size": 86.5}, "LC-ωPBE-D3(BJ) against ωB97M-V": {"on_each_member's_sign": {"agree": 6, "disagree": 0}, "on_each_pair's_order": {"agree": 9, "disagree": 0, "too_close_to_tell": 6}, "mean_difference": 2.2, "mean_absolute_difference_as_percent_of_the_mean_size": 3.7, "mean_absolute_difference_in_changes_between_members_as_percent_of_their_mean_size": 37.4}, "ωB97M-V in C-PCM against ωB97M-V": {"on_each_member's_sign": {"agree": 6, "disagree": 0}, "on_each_pair's_order": {"agree": 7, "disagree": 0, "too_close_to_tell": 8}, "mean_difference": -4.6, "mean_absolute_difference_as_percent_of_the_mean_size": 7.2, "mean_absolute_difference_in_changes_between_members_as_percent_of_their_mean_size": 49.7}, "CCSD(T) against ωB97M-V": {"on_each_member's_sign": {"agree": 5, "disagree": 0}, "on_each_pair's_order": {"agree": 7, "disagree": 0, "too_close_to_tell": 3}, "mean_difference": 3.44, "mean_absolute_difference_as_percent_of_the_mean_size": 5.4, "mean_absolute_difference_in_changes_between_members_as_percent_of_their_mean_size": 35.8}}}, {"quantity": "the path's highest free energy above the separate reactants at 25 °C, in kJ/mol", "methods_and_checks": ["Each cluster is a free molecule, whose name gives the bond that breaks after a dash, or as atoms 1 and 2 of its SMILES, and one step's rate isn't a film's etch rate. The functionals' values are def2-TZVPD single points by PySCF 2.15.1, in SMD water unless another continuum is named, on B3LYP-D4's structures, which a learned potential proposed, and with B3LYP-D4's vibrations. Any CCSD(T) is Psi4 1.11's DLPNO, with MP2's correction to the basis limit and ωB97M-V's solvation. The separate reactants are the cluster alone, and the etchant with its waters, each at 1 mol/L but for water, which is pure. Every method's barrier is along the path whose top is the lowest found by ωB97M-V, though it may start from a minimum beside that path, and every method's highest free energy is on that same path, which needn't be the lowest by the other methods. These calculations missed their check against measurements. ωB97M-V's barriers are 13 kJ/mol (17%) off on average for molecules in water, and order 49 of 53 clearly different pairs rightly, but its differences are about as far off as the measured ones are large. Against films' etch rates it's 27 kJ/mol (30%) off for Si, Ge and their compounds, and 44 (54%) too low for metals' oxides. It orders only 24 of 35 clear pairs of films rightly, and wrongly makes nitride faster than silica in dilute HF, and Ge slower than Si in H₂O₂.", {"for": ["no further water molecules", "1 further water molecule"], "about": "The continuum alone hydrates a small ion too weakly, so with few waters the separate reactants lie too high, by tens of kJ/mol where there are none, and the levels above them are too low. The barrier can still be much higher, with so little water to carry a proton or hydrate the group that leaves."}, "Water's own path also runs in such a bath, so a barrier above water's doesn't mean that this etchant slows the step."], "members": [{"member": "no further water molecules", "ωB97M-V": -14.0, "PBE0-D3(BJ)": -13.4, "r²SCAN-D4": -20.8, "LC-ωPBE-D3(BJ)": -8.4, "CCSD(T)": -7.7, "ωB97M-V in C-PCM": -40.4}, {"member": "1 further water molecule", "ωB97M-V": -3.7, "PBE0-D3(BJ)": -5.0, "r²SCAN-D4": -14.2, "LC-ωPBE-D3(BJ)": -1.6, "CCSD(T)": 4.2, "ωB97M-V in C-PCM": -19.0}, {"member": "2 further water molecules", "ωB97M-V": 4.4, "PBE0-D3(BJ)": 5.4, "r²SCAN-D4": -1.1, "LC-ωPBE-D3(BJ)": 7.5, "CCSD(T)": 11.3, "ωB97M-V in C-PCM": -9.0}, {"member": "3 further water molecules", "ωB97M-V": 17.6, "PBE0-D3(BJ)": 19.4, "r²SCAN-D4": 11.7, "LC-ωPBE-D3(BJ)": 22.4, "CCSD(T)": 25.7, "ωB97M-V in C-PCM": 10.9}, {"member": "4 further water molecules", "ωB97M-V": 19.3, "PBE0-D3(BJ)": 16.6, "r²SCAN-D4": 9.2, "LC-ωPBE-D3(BJ)": 22.0, "CCSD(T)": 32.2, "ωB97M-V in C-PCM": 11.6}, {"member": "6 further water molecules", "ωB97M-V": 13.6, "PBE0-D3(BJ)": 8.9, "r²SCAN-D4": 1.8, "LC-ωPBE-D3(BJ)": 20.4, "ωB97M-V in C-PCM": 10.8}], "agreement": {"margin": 4.0, "all methods": {"on_each_member's_sign": {"agree": 3, "disagree": 2, "too_close_to_tell": 1}, "on_each_pair's_order": {"agree": 11, "disagree": 0, "too_close_to_tell": 4}}, "PBE0-D3(BJ) against ωB97M-V": {"on_each_member's_sign": {"agree": 5, "disagree": 0, "too_close_to_tell": 1}, "on_each_pair's_order": {"agree": 12, "disagree": 0, "too_close_to_tell": 3}, "mean_difference": -0.883, "mean_absolute_difference_as_percent_of_the_mean_size": 16.7, "mean_absolute_difference_in_changes_between_members_as_percent_of_their_mean_size": 19.0}, "r²SCAN-D4 against ωB97M-V": {"on_each_member's_sign": {"agree": 3, "disagree": 0, "too_close_to_tell": 3}, "on_each_pair's_order": {"agree": 12, "disagree": 0, "too_close_to_tell": 3}, "mean_difference": -8.43, "mean_absolute_difference_as_percent_of_the_mean_size": 69.7, "mean_absolute_difference_in_changes_between_members_as_percent_of_their_mean_size": 20.3}, "LC-ωPBE-D3(BJ) against ωB97M-V": {"on_each_member's_sign": {"agree": 5, "disagree": 0, "too_close_to_tell": 1}, "on_each_pair's_order": {"agree": 12, "disagree": 0, "too_close_to_tell": 3}, "mean_difference": 4.18, "mean_absolute_difference_as_percent_of_the_mean_size": 34.6, "mean_absolute_difference_in_changes_between_members_as_percent_of_their_mean_size": 14.1}, "ωB97M-V in C-PCM against ωB97M-V": {"on_each_member's_sign": {"agree": 4, "disagree": 1, "too_close_to_tell": 1}, "on_each_pair's_order": {"agree": 12, "disagree": 0, "too_close_to_tell": 3}, "mean_difference": -12.0, "mean_absolute_difference_as_percent_of_the_mean_size": 99.6, "mean_absolute_difference_in_changes_between_members_as_percent_of_their_mean_size": 62.4}, "CCSD(T) against ωB97M-V": {"on_each_member's_sign": {"agree": 4, "disagree": 0, "too_close_to_tell": 1}, "on_each_pair's_order": {"agree": 9, "disagree": 0, "too_close_to_tell": 1}, "mean_difference": 8.42, "mean_absolute_difference_as_percent_of_the_mean_size": 71.4, "mean_absolute_difference_in_changes_between_members_as_percent_of_their_mean_size": 16.4}}}]}